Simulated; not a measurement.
{"property": "local vibrational modes of a defect", "host": "Hf₀.₅Zr₀.₅O₂ in hafnia's polar orthorhombic form, with Hf and Zr in alternate (001) planes", "formula": "HfZrO4", "defect": "C on a site of O paired with Y on a site of Hf", "symbol": "C_O–Y_Hf", "charge": "-1", "space_group_of_the_host": "Pc", "series": ["Local modes of C on a site of O paired with another defect, in Hf₀.₅Zr₀.₅O₂ in hafnia's polar orthorhombic form, with Hf and Zr in alternate (001) planes", "Local modes of C_O–Y_Hf in Hf₀.₅Zr₀.₅O₂ in hafnia's polar orthorhombic form, with Hf and Zr in alternate (001) planes, by charge", "Local modes of C_O–Y_Hf(-1) across hosts"], "method": "Every value is calculated by DFT, and not measured, in the plane-wave PAW program VASP 6.6.1, and is in the meta-GGA r²SCAN unless it's under another method's name. The cell has 96 sites, on the lattice of r²SCAN in our DFT code, with one mean-value k-point, a cutoff of 500 eV and the PAW files C_GW_new, Hf_sv_GW, O_GW_new, Y_sv and Zr_sv_GW. Its charge has a uniform background, and its forces no correction for that. Each run began with a rough one in PBEsol, from neutral atoms, whose mismatch in charge can set off a BRMIX warning there. The form and spin that it starts from were the lowest at this charge in HSE06, in a search of many sites, shapes and spins in our DFT code, on an earlier build, in which this charge is stable for some Fermi levels. That leaves out states whose carrier spreads into the host's bands. Such a search misses a lower form in about 4% of cases. r²SCAN relaxed that start, and moved the light atom (C#1) by ±0.02 Å along three axes. The other force constants began as the perfect supercell's in r²SCAN, with guessed springs for new bonds. Those that a local mode needs were then calculated, by further moves along it, until at least 95% of it lay along calculated moves. That analysis is by our own code. To compare methods, the screened hybrid HSE06 and the GGAs PBEsol and RPBE were each set to relax the defect in that cell, and to move it there along the highest of those modes, up to three (only the highest of a degenerate set), allowing for a small change in their shape. All keep that one lattice. Each method's own would change its values. There is no dispersion term, spin–orbit coupling, temperature or zero-point expansion of the lattice.", "lab_check": "For modes of heavier atoms, r²SCAN passed a check against 45 measured lines in semiconductors, with none in an oxide. It found no mode for one. Its harmonic values of the rest were 2.0% off on average and 9% at worst, and its changes between defects in one host were 8% off, with the right sign in 269 of the 270 that were over 3%. HSE06 was about 2% off, and PBEsol and RPBE 3 to 4% too low. Over both H and heavier atoms, 45 isotope shifts were 4.6% off. Most of the measured lines were read in abstracts, reviews and tables, and no mode in a gap of the host's bands was among them.", "known_error": "In 95 defects in oxides, nitrides and other crystals with wide gaps, a cell of about twice this size changed local modes by 0.5% on average and 2.6% at most, but for one that relaxed otherwise. A 2×2×2 k-mesh changed those of about 120 defects by 0.2% on average and 3% at most. Harder PAW files at 950 eV changed 115 defects' modes by 0.5% on average and 7% at most. Moving every atom changed three defects' by at most 0.2%. A mode near a band's edge can count as local in one cell and not in another, and one can be missed if it's weakly localised, above all in a gap, or if it lies mostly on a displaced neighbour. Under 1,000 cm⁻¹ HSE06's values, which come from its forces, are now and then rough. ", "definitions": "A local mode here lies outside the perfect crystal's phonon bands (over 1% above their top, or in a gap and 2.5% clear of them), and has at least 30% of its kinetic energy on the light atoms and their neighbours. The defect's other atoms may have modes of their own, which are given apart, and only where they were calculated and lie over 2% above the bands. The point group is that of the atoms within about 3 Å of the defect, to 0.05 Å. Modes that it makes degenerate are given as one, at their mean, since the cell's shape and its k-points can split them, and can lower the point group too. Wavenumbers are harmonic unless they're called anharmonic, and are for each element's commonest isotope. Whether a mode shows in infrared absorption or Raman scattering isn't calculated. A light atom's force constants and own wavenumbers are with every other atom held, along its three principal axes, and aren't lines of a spectrum. Its quartiles are those of the wavenumbers among which its kinetic energy along that axis is shared once all atoms move. Inside the host's bands these are rough, since they rest mostly on the perfect crystal's force constants, and are no sharp lines. A small v is a vacancy.", "structure_in_r²SCAN": {"shape": "One C lies 0.64 Å from a 4-fold site of O, with 1 O at 1.58 Å, 2 Zr at 2.11 to 2.32 Å, 1 Hf at 2.12 Å and 1 Y at 2.45 Å. One Y lies on a 7-fold site of Hf, with 7 O at 2.21 to 2.98 Å and 1 C at 2.45 Å. Those two atoms are 2.45 Å apart.", "point_group": "C1", "atoms_Å": {"C#1": "0.000 0.000 0.000", "O#2": "-0.550 -1.409 0.444", "Zr#3": "1.458 -0.861 1.266", "Hf#4": "-1.158 -0.770 -1.600", "Zr#5": "-1.419 1.478 1.088", "Y#6": "1.444 1.484 -1.307"}, "largest_force_left_eV/Å": 0.007}, "electrons_in_r²SCAN": {"net_spin_μB": 0, "least_gap_within_one_spin_at_the_k_point_eV": 2.64, "energies_of_other_net_spins_above_it_unrelaxed_eV": {"2 μB": 2.31}}, "top_of_the_host's_phonon_bands_in_r²SCAN": "784 cm⁻¹, from the force constants of a perfect cell of 144 sites. Those lack the long-range field of the longest longitudinal optical waves, which may lie higher, or in a gap. Without that field a gap among the optical bands can also close, and a mode in it then isn't listed.", "local_modes": [{"r²SCAN_wavenumber_cm⁻¹": 847, "degeneracy": 1, "lies": "8% above the host's phonon bands", "motion": "C#1 moves to and fro between Zr#3 and Hf#4, lengthening one distance as it shortens the other: an asymmetric stretch.", "shares_of_its_kinetic_energy": {"C#1": 0.82}, "moves_for_a_longest_of_1": {"C#1": "-0.67 0.01 -0.74", "Zr#3": "0.04 -0.02 0.04"}, "changes_of_bonds_with_those_moves": {"C#1–Zr#3": 0.96, "C#1–Hf#4": -0.95}, "isotopes_in_r²SCAN": [{"change": "¹³C in place of ¹²C at C#1", "wavenumber_cm⁻¹": 820, "shift_cm⁻¹": -26.8}], "by_method_cm⁻¹": {"r²SCAN": 847, "HSE06": 852, "PBEsol": 824, "RPBE": 834}, "methods'_range_as_%_of_their_mean": 3.4}], "light_atoms_in_r²SCAN": [{"atom": "C#1", "neighbours_Å": {"O#2": 1.576, "Zr#3": 2.114, "Hf#4": 2.12, "Zr#5": 2.32, "Y#6": 2.448}, "principal_axes": [{"axis": "-0.68 0.01 -0.74", "force_constant_eV/Å²": 28.4, "own_wavenumber_cm⁻¹": 803, "quartiles_cm⁻¹": [850, 850, 850]}, {"axis": "-0.28 -0.93 0.24", "force_constant_eV/Å²": 15.2, "own_wavenumber_cm⁻¹": 586, "quartiles_cm⁻¹": [410, 650, 720]}, {"axis": "-0.68 0.37 0.63", "force_constant_eV/Å²": 12.3, "own_wavenumber_cm⁻¹": 528, "quartiles_cm⁻¹": [470, 540, 590]}]}], "bonds_by_method_Å": {"C#1–O#2": {"r²SCAN": 1.576, "HSE06": 1.558, "PBEsol": 1.55, "RPBE": 1.579}}, "host_crystal": {"primitive_cell_Å": ["0.0000 5.0511 0.0000", "-0.0077 0.0000 5.0781", "5.2654 0.0000 -0.0080"], "supercell_matrices": {"96 sites": [[0, 0, 2], [1, 2, 0], [-2, 0, 1]]}}, "run_times": ["r²SCAN relaxation, force constants and local modes, in VASP, in the small cell (96 atoms): 3,512 s on 16 vCPUs (AMD EPYC).", "HSE06 relaxation and displacements, in VASP, in the small cell (96 atoms): 6,712 s on 32 vCPUs (AMD EPYC).", "PBEsol relaxation and displacements, in VASP, in the small cell (96 atoms): 690 s on 16 vCPUs (AMD EPYC).", "RPBE relaxation and displacements, in VASP, in the small cell (96 atoms): 880 s on 16 vCPUs (AMD EPYC).", "r²SCAN single point at another spin, in VASP, in the small cell (96 atoms): 414 s on 16 vCPUs (Intel Xeon)."]}